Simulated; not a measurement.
{"property": "energy of slip along a plane", "host": "CoSi", "host_structure": "B20", "slip": "slip by [1 1 0] on (0 0 1)", "series": ["The slip by [1 1 0] on (0 0 1) in B20 crystals", "Slip in B20 CoSi"], "definition": "It's the generalised stacking-fault energy: the excess over the perfect crystal, for each unit of area, as the crystal above a plane slips on that below. Its highest value is the unstable fault energy, and isn't a dislocation's Peierls barrier. On the straight path the atoms and the cell relax only along the normal. On the free path they also relax sideways, at right angles to the vector. No atom relaxes along the vector, and the plane keeps its smallest cell, so a lower route may exist. This slip was chosen for its wide gap and short vector, and needn't be one that the crystal uses. Where the plane has unlike gaps between its layers of atoms, the curve is for one of them, which the structure shows.", "method": "r²SCAN, with plane waves and PAW, in a leaning periodic cell of 40 atoms with no vacuum, and one slip plane in its 22 Å. The learned potential PET-MAD mapped 187 shifts, up to 2.2 Å to either side of the straight path, in each of 2 gaps between atomic planes, and chose the gap. Its lowest route gave the free path's starts. The plane waves faded out smoothly about a cutoff of 510 eV, with Gaussian smearing of 0.2 eV, and energies are taken to zero width. It was relaxed on 8×8×1 k-points, and its energy is on 13×13×2. The DFT code's search for lower electronic states ran on each final structure, on the coarser mesh, and included magnetic ones. PBEsol, RPBE and LDA repeated the highest points as single points on r²SCAN's structures, at 390, 390 and 390 eV. The structures were scaled by 1.001 for PBEsol, 1.017 for RPBE and 0.993 for LDA, which brings the pure host to that functional's own volume. There is no spin–orbit coupling, and no vibration or temperature. Neighbours are listed out to 2.80 Å, or to 1.22 times the nearest one's distance if that is more.", "known_errors": "The energy of slip hasn't been checked against measurements. Cells half as long again moved six curves' tops by 0.3% on average. A search on a wider grid, with about four times the points, found no lower unbroken path for any of 20 curves drawn at random.", "doubts": ["Some of these results are doubtful; see the notes after them."], "geometry_r2SCAN": {"vector_in_the_printed_cells_ang": [-4.383, -4.383, 0.0], "its_length_ang": 6.198, "gap_between_the_atomic_planes_ang": 1.276}, "straight_path": {"highest_energy_mJ_per_m2": {"r2SCAN": 2831, "PBEsol": 2913, "RPBE": 2458, "LDA": 2999}, "agreement": "The methods agree on the sign. They span 541, or 19% of their mean size.", "its_share_of_the_vector": 0.69, "steepest_slope_r2SCAN_GPa": 28.15, "curve_r2SCAN": {"share_of_the_vector": [0.062, 0.125, 0.188, 0.25, 0.312, 0.375, 0.438, 0.5, 0.562, 0.625, 0.688, 0.75, 0.812, 0.875, 0.938], "energy_mJ_per_m2": [536, 1512, 2115, 2275, 2078, 1861, 1836, 2058, 2387, 2686, 2831, 2774, 2387, 1587, 537], "restoring_stress_GPa": [23.74, 22.28, 7.07, -2.41, -6.23, -3.97, 2.84, 7.45, 8.62, 5.96, 1.59, -4.45, -12.7, -25.75, -24.39], "expansion_along_the_normal_ang": [0.08, 0.28, 0.49, 0.59, 0.62, 0.59, 0.61, 0.7, 0.8, 0.87, 0.84, 0.66, 0.4, 0.18, 0.04], "largest_moment_muB": [0.0, 0.47, 0.59, 0.0, 0.0, 0.0, 0.0, 0.0, 0.0, 0.0, 0.0, 0.0, 0.56, 0.0, 0.0], "shortest_distance_across_the_plane_ang": ["Si–Co 2.12", "Si–Co 2.11", "Si–Co 2.15", "Si–Co 2.16", "Si–Co 2.15", "Si–Co 2.16", "Si–Co 2.22", "Si–Co 2.39", "Co–Co 2.36", "Co–Co 2.39", "Co–Co 2.40", "Co–Co 2.35", "Co–Co 2.31", "Si–Si 2.32", "Si–Co 2.31"]}, "at_the_highest_point_r2SCAN": {"on_the_coarser_mesh_mJ_per_m2": 2832, "nearest_inequivalent_atoms": [{"element": "Si", "height_ang": -1.77, "neighbours_ang": "1 Co at 2.244, 1 Co at 2.329, 1 Co at 2.335, 2 Co at 2.414, 1 Co at 2.571, 2 Si at 2.649", "bader_charge_e": 0.46}, {"element": "Si", "height_ang": -1.18, "neighbours_ang": "1 Co at 2.277, 1 Co at 2.307, 1 Co at 2.314, 1 Co at 2.395, 1 Co at 2.402, 1 Si at 2.428, 2 Si at 2.649, 1 Si at 2.654", "bader_charge_e": 0.32}, {"element": "Co", "height_ang": -1.1, "neighbours_ang": "1 Si at 2.244, 1 Si at 2.314, 1 Si at 2.335, 1 Si at 2.364, 1 Co at 2.399, 1 Si at 2.402, 1 Co at 2.691, 2 Co at 2.701, 1 Si at 2.725", "bader_charge_e": -0.47}, {"element": "Si", "height_ang": 1.03, "neighbours_ang": "1 Co at 2.314, 1 Co at 2.352, 1 Co at 2.372, 1 Co at 2.402, 1 Si at 2.428, 1 Co at 2.438, 2 Si at 2.694, 1 Co at 2.725, 1 Si at 2.744", "bader_charge_e": 0.32}, {"element": "Co", "height_ang": 1.1, "neighbours_ang": "1 Si at 2.253, 1 Si at 2.314, 1 Si at 2.330, 1 Si at 2.343, 1 Co at 2.399, 1 Si at 2.402, 1 Co at 2.653, 2 Co at 2.690", "bader_charge_e": -0.47}, {"element": "Si", "height_ang": 1.79, "neighbours_ang": "1 Co at 2.253, 1 Co at 2.322, 1 Co at 2.343, 1 Co at 2.367, 1 Co at 2.410, 1 Co at 2.516, 2 Si at 2.694, 2 Si at 2.765", "bader_charge_e": 0.47}], "cell_ang": [[4.383, 0.0, 0.0], [0.0, 4.383, 0.0], [1.37, 1.37, 22.755]], "atoms_ang": ["Co 2.830 0.638 0.589", "Si 3.697 2.877 0.638", "Si 0.685 0.685 1.458", "Co 1.553 2.830 1.505", "Co 3.744 3.744 2.780", "Si 2.877 1.506 2.833", "Si 1.506 3.697 3.649", "Co 0.638 1.553 3.693", "Co 2.830 0.638 4.971", "Si 3.697 2.877 5.026", "Si 0.685 0.685 5.853", "Co 1.553 2.830 5.867", "Co 3.744 3.744 7.122", "Si 2.877 1.506 7.390", "Si 1.506 3.697 7.972", "Co 0.638 1.553 8.052", "Co 4.199 2.008 10.259", "Si 0.684 4.246 10.190", "Si 2.055 2.055 10.948", "Co 2.923 4.199 11.155", "Co 5.114 5.114 12.397", "Si 4.246 2.875 12.421", "Si 2.875 5.067 13.245", "Co 2.008 2.923 13.310", "Co 4.199 2.008 14.581", "Si 5.067 4.246 14.624", "Si 2.055 2.055 15.444", "Co 2.923 4.199 15.496", "Co 5.114 5.114 16.772", "Si 4.246 2.875 16.816", "Si 2.875 5.067 17.637", "Co 2.008 2.923 17.687", "Co 4.199 2.008 18.962", "Si 5.067 4.246 19.009", "Si 2.055 2.055 19.829", "Co 2.923 4.199 19.878", "Co 5.114 5.114 21.153", "Si 4.246 2.875 21.201", "Si 2.875 5.067 22.021", "Co 2.008 2.923 22.069"]}}, "free_path": "It leapt 2.6 Å sideways between two points, past a ridge that wasn't calculated, so it gives no barrier.", "perfect_crystal_r2SCAN": {"space_group": "P2_13 (198)", "unstrained_cell_to_which_the_indices_refer": {"a_ang": 4.383, "b_ang": 4.383, "c_ang": 4.383, "alpha": 90.0, "beta": 90.0, "gamma": 90.0}, "bulk_modulus_at_fixed_shape_and_sites_GPa": 251, "atoms": [{"element": "Co", "neighbours_ang": "1 Si at 2.293, 3 Si at 2.313, 3 Si at 2.401, 6 Co at 2.696", "bader_charge_e": -0.52}, {"element": "Si", "neighbours_ang": "1 Co at 2.293, 3 Co at 2.313, 3 Co at 2.401, 6 Si at 2.712", "bader_charge_e": 0.52}]}, "notes_on_the_results": {"doubts": ["For 9 of the structures r²SCAN's search found a state with moments on most atoms of an element, of up to 1.0 μB, and up to 6.3 meV an atom lower. The host isn't a magnet, so that was taken as the functional's error, and the state without spin is given. Other structures kept more local moments, so their energies may be too low against these.", "r²SCAN gave atoms moments of up to 0.59 μB, though the host isn't a magnet. It tends to overstate metals' magnetism."]}, "run_times": ["r²SCAN relaxation of the perfect crystal, in the DFT code (8 atoms): 61 s on 8 vCPUs (AMD EPYC).", "a search of paths of slip on the learned potential PET-MAD (24 atoms): 89 s on 16 vCPUs (AMD EPYC).", "r²SCAN single points of the perfect crystal, in the DFT code (40 atoms): 177 s on 8 vCPUs (AMD EPYC).", "r²SCAN relaxations and single points along a slip, in the DFT code, 32 runs (40 atoms): 303 to 1,388 s each on 16 vCPUs (AMD EPYC).", "PBEsol search for the perfect crystal's volume, in the DFT code (8 atoms): 12 s on 8 vCPUs (AMD EPYC).", "PBEsol single points on r²SCAN's structures, in the DFT code (40 atoms): 259 s on 16 vCPUs (AMD EPYC).", "RPBE search for the perfect crystal's volume, in the DFT code (8 atoms): 23 s on 8 vCPUs (AMD EPYC).", "RPBE single points on r²SCAN's structures, in the DFT code (40 atoms): 400 s on 16 vCPUs (AMD EPYC).", "LDA search for the perfect crystal's volume, in the DFT code (8 atoms): 17 s on 8 vCPUs (AMD EPYC).", "LDA single points on r²SCAN's structures, in the DFT code (40 atoms): 263 s on 16 vCPUs (AMD EPYC)."]}